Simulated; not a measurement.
{"material": "I4mm Pb₂ZrTiO₆(110) [perovskite (100)] on Fm-3m MgO(100)", "family": "junctions of semiconductors and insulators", "design": {"substrate": "MgO", "film": "Pb2ZrTiO6", "fit": 1}, "method": "One abrupt interface between two stoichiometric slabs in vacuum, at 0 K, with the film strained to the substrate. Indices are on the axes of each space group's standard setting. Each crystal was relaxed beforehand in r²SCAN+rVV10 in VASP. The learned potential PET-MAD ranked its faces and endings, and with D3 chose the arrangement, and but for magnetic metals and some other magnets set the film's thinning and inner displacements and each slab's far face, which DFT holds as they are. r²SCAN+rVV10 in our DFT code (PAW, 480 eV, dipole correction) relaxed up to 6 Å on each side of the interface, and the same atoms of each slab alone, for up to three pairs of endings. The values are those of the pair with the highest work of separation less the cost of its two cuts, which is the potential's less what the bare slabs gain in DFT. Band edges are those of the unstrained bulk crystals in HSE06, plus any spin–orbit shift, lined up by the atoms' potentials in each slab's middle, and followed to the interface along any field there. The spin–orbit shifts of Pb₂ZrTiO₆ are HSE06's own, on that build. They're how far the whole zone's edges move, against the mean potential, when the coupling is turned on.", "check_against_measurements": {"summary": "The valence offsets were compared with published measurements on 103 pairs, whatever face was measured, and the conduction offsets on 40, many of them derived from measured gaps. They were 0.91 and 0.93 eV off (root mean square). Half of the valence offsets were within 0.38 eV, but 19 missed by over 1 eV, and the worst by 3.9 eV. Sorted afterwards, those with a face that is said to be made neutral by a partly filled plane, or with a warning of a field, did no better than predicting no change, and those with a gap of over 6 eV were about 1.2 eV off. The work and the dipole are unchecked. About a fifth of the library was added after this comparison: most of its magnets, ordered alloys and semimetals, every crystal of over 24 atoms, and those with Pr, Nd or a noble gas.", "properties": {"valence offset": {"bar": "missed, with a mean error in a change of 0.92 eV, against a bar of 0.35 and 1.76 for predicting no change", "least_change_taken_as_resolved": "0.95 eV"}, "conduction offset": {"bar": "missed, with a mean error in a change of 0.70 eV, against a bar of 0.35 and 1.42 for predicting no change", "least_change_taken_as_resolved": "0.95 eV"}}}, "known_limit": "Our DFT code often warns that a k-mesh, which is shifted off Γ, lacks the crystal's symmetry. For 107 bulk crystals with that warning, the HSE06 gaps were within 0.1 eV of VASP's. Its effect on the slabs is untested.", "warnings": ["Pb₂ZrTiO₆ is a small ordered cell, which stands for a crystal whose mixed atoms are usually disordered. Its gap and band edges may differ from a random one's by a few tenths of an eV.", "Nothing tests how far the two crystals would react in time, or whether this interface could be grown. Other faces, endings or oxygen contents can give very different values."], "caution": "Some of these results are doubtful; see the notes after them.", "substrate": {"formula": "MgO", "space_group": "Fm-3m", "lattice_lengths_A": [4.185, 4.185, 4.185], "face": "(100)", "cells_in_the_ending": 1, "outer_planes_before_relaxing": "MgO, MgO at 2.1 Å", "on_the_relaxed_bare_face": "each element's outermost atom lies at a depth of 0.0 Å for O and 0.0 Å for Mg", "hse06_gap_eV": 6.69, "r2scan_rvv10_gap_without_spin_orbit_coupling_eV": 5.78, "spin_orbit_coupling_included": false, "bare_ionisation_energy_eV": 6.3, "bare_electron_affinity_eV": -0.39}, "film": {"formula": "Pb2ZrTiO6", "space_group": "I4mm", "lattice_lengths_A": [5.683, 5.683, 8.287], "face": "(110)", "cells_in_the_ending": 1, "outer_planes_before_relaxing": "ZrTiO₄, Pb₂O₂ at 2.0 Å", "on_the_relaxed_bare_face": "each element's outermost atom lies at a depth of 0.0 Å for O, 0.1 Å for Zr, 0.2 Å for Ti and 1.6 Å for Pb", "note": "The lattice lengths are the unstrained crystal's, and the bare levels the strained film's.", "hse06_gap_eV": 3.11, "r2scan_rvv10_gap_without_spin_orbit_coupling_eV": 2.58, "spin_orbit_coupling_included": true, "bare_ionisation_energy_eV": 5.8, "bare_electron_affinity_eV": 2.69}, "fit": "1 cell of Pb₂ZrTiO₆(110) on 4 of MgO(100), with [1-1-1] along [011], in 35.0 Å² and 122 atoms; the film is strained by +4.1% and +1.0% in the plane and −1.5% along its normal", "values": {"valence_offset_eV": 0.78, "conduction_offset_eV": -2.8, "work_of_separation_J_per_m2": 2.17, "shortest_distance_across_A": 2.08, "interface_dipole_eV": 0.29, "alignment": "straddling (type I), with the lower conduction edge in Pb₂ZrTiO₆ and the higher valence edge in Pb₂ZrTiO₆"}, "standard_errors": {}, "definitions": {"valence_offset_eV": "The film's valence edge less the substrate's.", "conduction_offset_eV": "The film's conduction edge less the substrate's.", "work_of_separation_J_per_m2": "The energy to part the interface into two relaxed slabs, with the film still strained.", "shortest_distance_across_A": "The shortest distance between an atom of the substrate and one of the film.", "interface_dipole_eV": "How far joining raises the film's levels against the substrate's, from where a common vacuum level puts them."}, "search": ["the learned potential PET-MAD, with D3's dispersion, relaxed 32 placings of 2 pairs of endings, and has a work of separation of 2.35 J/m² for this one", "MgO ends, before relaxing and in one cell of its face, in MgO, MgO at 2.1 Å", "Pb₂ZrTiO₆ ends, before relaxing and in one cell of its face, in ZrTiO₄, Pb₂O₂ at 2.0 Å", "Pb₂ZrTiO₆'s indices are on its ordered cell's axes, and its (110) is the (100) face of its parent perovskite"], "other_endings": ["in the same DFT with Pb₂ZrTiO₆ ending in Pb₂O₂, ZrTiO₄ at 2.1 Å, which ranks 1.41 J/m² behind: valence offset +0.24 eV, conduction offset −3.34 eV, dipole −0.41 eV and work of separation 0.76 J/m², with a bare ionisation energy of 5.65 eV for Pb₂ZrTiO₆ and O–Mg nearest across (its joined cell's furthest atom, of Pb, moved 0.42 Å; less sure, for a slab that may have changed form)"], "bonding": "shortest distance across 2.08 Å (Ti–O, the film's atom first); contacts within 1.17 times their covalent radii and 0.7 Å of both atoms' shortest: Ti–O 2.9 per nm² at 2.08 Å, O–Mg 11.4 per nm² at 2.13–2.15 Å, Zr–O 2.9 per nm² at 2.16 Å", "structure": {"cell_A": [[5.918, 0.0, 0.0], [0.0, 5.918, 0.0], [0.0, 0.0, 50.4]], "symbols": "Mg O Mg O Mg O Mg O Mg O Mg O Mg O Mg O Mg O Mg O Mg O Mg O Mg O Mg O Mg O Mg O Mg O Mg O Mg O Mg O Mg O Mg O Mg O Mg O Mg O Mg O Mg O Mg O Mg O Mg O Mg O Mg O Mg O Mg O Mg O Mg O O Pb Pb O Zr Ti O O O O O Pb Pb O Zr Ti O O O O O Pb Pb O Zr Ti O O O O O Pb Pb O Zr Ti O O O O O Pb Pb O Zr Ti O O O O", "substrate_atoms": 72, "positions_from_the_learned_potential_A": [[5.92, 5.92, 6.84], [1.48, 1.48, 6.82], [1.48, 1.48, 8.92], [5.92, 5.92, 8.94], [2.96, 2.96, 11.02], [1.48, 1.48, 11.04], [1.48, 1.48, 13.12], [0.0, 2.96, 13.12], [0.0, 0.0, 15.21], [1.48, 1.48, 15.21], [1.48, 1.48, 17.3], [2.96, 0.0, 17.3], [0.0, 0.0, 19.41], [1.48, 1.48, 19.38], [1.48, 1.48, 21.5], [0.01, 5.91, 21.48], [0.02, 5.89, 23.64], [1.48, 1.48, 23.48], [5.92, 2.96, 6.84], [1.48, 4.44, 6.82], [1.48, 4.44, 8.92], [5.92, 2.96, 8.94], [2.96, 5.92, 11.02], [1.48, 4.44, 11.04], [1.48, 4.44, 13.12], [0.0, 5.92, 13.12], [0.0, 2.96, 15.21], [1.48, 4.44, 15.21], [1.48, 4.44, 17.3], [2.96, 2.96, 17.3], [0.0, 2.96, 19.41], [1.48, 4.44, 19.38], [1.48, 4.44, 21.48], [0.01, 2.96, 21.48], [0.02, 2.99, 23.63], [1.49, 4.44, 23.72], [2.96, 5.92, 6.84], [4.44, 1.48, 6.82], [4.44, 1.48, 8.92], [2.96, 5.92, 8.94], [5.92, 2.96, 11.02], [4.44, 1.48, 11.04], [4.44, 1.48, 13.12], [2.96, 2.96, 13.12], [2.96, 0.0, 15.21], [4.44, 1.48, 15.21], [4.44, 1.48, 17.3], [5.92, 0.0, 17.3], [2.96, 0.0, 19.41], [4.44, 1.48, 19.39], [4.45, 1.48, 21.5], [2.96, 0.0, 21.48], [2.95, 5.92, 23.61], [4.44, 1.48, 23.68], [2.96, 2.96, 6.84], [4.44, 4.44, 6.82], [4.44, 4.44, 8.92], [2.96, 2.96, 8.94], [5.92, 5.92, 11.02], [4.44, 4.44, 11.04], [4.44, 4.44, 13.12], [2.96, 5.92, 13.12], [2.96, 2.96, 15.21], [4.44, 4.44, 15.21], [4.44, 4.44, 17.3], [5.92, 2.96, 17.3], [2.96, 2.96, 19.41], [4.44, 4.44, 19.38], [4.44, 4.44, 21.49], [2.96, 2.96, 21.48], [2.95, 2.96, 23.61], [4.44, 4.44, 23.47], [4.16, 1.1, 43.58], [1.92, 1.14, 43.49], [4.97, 4.65, 43.46], [1.35, 4.76, 43.47], [4.55, 1.58, 41.64], [1.65, 4.4, 41.64], [0.02, 3.02, 41.73], [2.63, 0.14, 41.5], [2.94, 3.1, 41.66], [5.63, 5.75, 41.55], [1.25, 4.44, 39.69], [4.81, 4.55, 39.66], [1.87, 1.47, 39.52], [4.26, 1.46, 39.56], [1.6, 4.46, 37.66], [4.64, 1.48, 37.66], [2.83, 0.11, 37.66], [5.77, 2.93, 37.65], [5.78, 0.01, 37.66], [2.82, 2.86, 37.65], [4.25, 1.45, 35.75], [1.87, 1.53, 35.77], [4.83, 4.49, 35.58], [1.29, 4.42, 35.6], [4.56, 1.5, 33.7], [1.68, 4.44, 33.7], [5.79, 3.07, 33.7], [2.81, 5.89, 33.7], [2.82, 2.97, 33.7], [5.78, 5.82, 33.69], [1.29, 4.41, 31.79], [4.83, 4.49, 31.81], [1.87, 1.53, 31.62], [4.25, 1.46, 31.64], [1.57, 4.46, 29.76], [4.66, 1.48, 29.77], [2.81, 0.11, 29.72], [5.82, 2.9, 29.74], [5.81, 0.03, 29.75], [2.82, 2.87, 29.73], [4.27, 1.48, 27.84], [1.86, 1.5, 27.96], [4.81, 4.45, 27.38], [1.34, 4.43, 27.66], [4.56, 1.49, 25.87], [1.7, 4.44, 25.84], [5.89, 3.02, 25.74], [2.91, 5.85, 25.73], [2.92, 3.03, 25.73], [5.89, 5.86, 25.75]], "relaxed_positions_A": [[5.92, 5.92, 6.84], [1.48, 1.48, 6.82], [1.48, 1.48, 8.92], [5.92, 5.92, 8.94], [2.96, 2.96, 11.02], [1.48, 1.48, 11.04], [1.48, 1.48, 13.12], [0.0, 2.96, 13.12], [0.0, 0.0, 15.21], [1.48, 1.48, 15.21], [1.48, 1.48, 17.3], [2.96, 0.0, 17.3], [-0.0, 0.0, 19.4], [1.48, 1.48, 19.4], [1.48, 1.48, 21.51], [0.0, 5.91, 21.51], [0.02, 5.89, 23.65], [1.47, 1.48, 23.52], [5.92, 2.96, 6.84], [1.48, 4.44, 6.82], [1.48, 4.44, 8.92], [5.92, 2.96, 8.94], [2.96, 5.92, 11.02], [1.48, 4.44, 11.04], [1.48, 4.44, 13.12], [0.0, 5.92, 13.12], [0.0, 2.96, 15.21], [1.48, 4.44, 15.21], [1.48, 4.44, 17.3], [2.96, 2.96, 17.3], [-0.0, 2.96, 19.4], [1.48, 4.44, 19.4], [1.48, 4.44, 21.47], [0.0, 2.96, 21.51], [0.02, 2.99, 23.65], [1.49, 4.44, 23.79], [2.96, 5.92, 6.84], [4.44, 1.48, 6.82], [4.44, 1.48, 8.92], [2.96, 5.92, 8.94], [5.92, 2.96, 11.02], [4.44, 1.48, 11.04], [4.44, 1.48, 13.12], [2.96, 2.96, 13.12], [2.96, 0.0, 15.21], [4.44, 1.48, 15.21], [4.44, 1.48, 17.3], [5.92, 0.0, 17.3], [2.96, 0.0, 19.4], [4.44, 1.48, 19.41], [4.44, 1.48, 21.49], [2.96, -0.0, 21.51], [2.95, 5.92, 23.63], [4.43, 1.48, 23.73], [2.96, 2.96, 6.84], [4.44, 4.44, 6.82], [4.44, 4.44, 8.92], [2.96, 2.96, 8.94], [5.92, 5.92, 11.02], [4.44, 4.44, 11.04], [4.44, 4.44, 13.12], [2.96, 5.92, 13.12], [2.96, 2.96, 15.21], [4.44, 4.44, 15.21], [4.44, 4.44, 17.3], [5.92, 2.96, 17.3], [2.96, 2.96, 19.4], [4.44, 4.44, 19.4], [4.44, 4.44, 21.51], [2.96, 2.96, 21.51], [2.95, 2.96, 23.63], [4.43, 4.44, 23.5], [4.15, 1.1, 43.6], [1.91, 1.14, 43.51], [4.96, 4.65, 43.48], [1.34, 4.76, 43.48], [4.54, 1.58, 41.66], [1.64, 4.4, 41.65], [0.01, 3.02, 41.75], [2.62, 0.14, 41.52], [2.93, 3.09, 41.68], [5.62, 5.75, 41.57], [1.24, 4.44, 39.71], [4.8, 4.55, 39.68], [1.86, 1.47, 39.53], [4.25, 1.46, 39.57], [1.59, 4.46, 37.67], [4.63, 1.48, 37.67], [2.82, 0.11, 37.67], [5.76, 2.93, 37.67], [5.77, 0.01, 37.68], [2.81, 2.86, 37.67], [4.24, 1.45, 35.77], [1.86, 1.53, 35.79], [4.82, 4.49, 35.59], [1.28, 4.42, 35.62], [4.55, 1.5, 33.71], [1.67, 4.44, 33.72], [5.78, 3.07, 33.72], [2.8, 5.89, 33.71], [2.81, 2.97, 33.72], [5.77, 5.82, 33.71], [1.28, 4.41, 31.81], [4.82, 4.49, 31.83], [1.86, 1.53, 31.64], [4.24, 1.46, 31.66], [1.58, 4.45, 29.76], [4.64, 1.48, 29.78], [2.81, 0.11, 29.75], [5.8, 2.9, 29.77], [5.79, 0.03, 29.78], [2.82, 2.86, 29.76], [4.26, 1.48, 27.86], [1.85, 1.5, 27.92], [4.8, 4.44, 27.43], [1.33, 4.43, 27.69], [4.58, 1.48, 25.88], [1.7, 4.44, 25.85], [5.89, 3.01, 25.78], [2.91, 5.85, 25.78], [2.91, 3.02, 25.78], [5.9, 5.86, 25.78]], "largest_force_eV_per_A": 0.036}, "notes_on_the_results": {"warnings": ["In the slab of Pb₂ZrTiO₆, the elements' potentials have shifted from the bulk's by amounts that differ by 0.34 eV, and their mean places its edges.", "In the joined cell, through much of the slab of Pb₂ZrTiO₆, some distances between neighbours have changed by about 0.4 Å beyond any strain, so it may no longer have the structure that is named.", "The comparison with measurements had no search of the whole zone, and took every spin–orbit shift from r²SCAN, so it doesn't test how the edges of Pb₂ZrTiO₆ are found here."]}, "run_times": ["structure search with the learned potential PET-MAD and D3 (122 atoms): 251 s on 16 vCPUs (Intel Xeon).", "r²SCAN+rVV10 potentials and edges of a bulk crystal in our DFT code, 2 runs (2 to 10 atoms): 6 to 7 s each on 16 vCPUs (AMD EPYC, Intel Xeon).", "HSE06 band edges of a bulk crystal in our DFT code, 2 runs (2 to 10 atoms): 4 to 39 s each on 16 vCPUs (AMD EPYC, Intel Xeon).", "r²SCAN+rVV10 relaxation of a slab in our DFT code, 5 runs (50 to 122 atoms): 67 to 410 s each on 16 vCPUs (AMD EPYC, Intel Xeon).", "r²SCAN+rVV10 single point of a slab in our DFT code, 5 runs (50 to 122 atoms): 15 to 137 s each on 16 vCPUs (AMD EPYC, Intel Xeon).", "HSE06 band edges of MgO, at listed points and over the zone, in our DFT code (2 atoms): 10 s on 16 vCPUs (Intel Xeon).", "HSE06 band edges of Pb₂ZrTiO₆, at listed points and over the zone, in our DFT code (10 atoms): 21 s on 16 vCPUs (AMD EPYC).", "HSE06 band edges of Pb₂ZrTiO₆ over the zone, without and with spin–orbit coupling, each started from r²SCAN, in our DFT code (10 atoms): 351 s on 16 vCPUs (Intel Xeon)."]}